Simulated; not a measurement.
{"material": "Ama2 Sr₂SnS₄(010) on Pnma SrV₂O₆(001)", "family": "junctions of semiconductors and insulators", "design": {"substrate": "SrV2O6", "film": "Sr2SnS4", "fit": 1}, "method": "One abrupt interface between two stoichiometric slabs in vacuum, at 0 K, with the film strained to the substrate. Indices are on the axes of each space group's standard setting. Each crystal was relaxed beforehand in r²SCAN+rVV10 in VASP. The learned potential PET-MAD ranked its faces and endings, and with D3 chose the arrangement, and but for magnetic metals and some other magnets set the film's thinning and inner displacements and each slab's far face, which DFT holds as they are. r²SCAN+rVV10 in our DFT code (PAW, 480 eV, dipole correction) relaxed up to 6 Å on each side of the interface, and the same atoms of each slab alone, for up to three pairs of endings. The values are those of the pair with the highest work of separation less the cost of its two cuts, which is the potential's less what the bare slabs gain in DFT. Band edges are those of the unstrained bulk crystals in HSE06, plus any spin–orbit shift from r²SCAN in VASP, lined up by the atoms' potentials in each slab's middle, and followed to the interface along any field there.", "check_against_measurements": {"summary": "The valence offsets were compared with published measurements on 103 pairs, whatever face was measured, and the conduction offsets on 40, many of them derived from measured gaps. They were 0.91 and 0.93 eV off (root mean square). Half of the valence offsets were within 0.38 eV, but 19 missed by over 1 eV, and the worst by 3.9 eV. Sorted afterwards, those with a face that is said to be made neutral by a partly filled plane, or with a warning of a field, did no better than predicting no change, and those with a gap of over 6 eV were about 1.2 eV off. The work and the dipole are unchecked. About a fifth of the library was added after this comparison: most of its magnets, ordered alloys and semimetals, every crystal of over 24 atoms, and those with Pr, Nd or a noble gas.", "properties": {"valence offset": {"bar": "missed, with a mean error in a change of 0.92 eV, against a bar of 0.35 and 1.76 for predicting no change", "least_change_taken_as_resolved": "0.95 eV"}, "conduction offset": {"bar": "missed, with a mean error in a change of 0.70 eV, against a bar of 0.35 and 1.42 for predicting no change", "least_change_taken_as_resolved": "0.95 eV"}}}, "warnings": ["Only those faces of SrV₂O₆ that have small cells were tried, so it may have one of lower energy.", "Nothing tests how far the two crystals would react in time, or whether this interface could be grown. Other faces, endings or oxygen contents can give very different values."], "caution": "Some of these results are doubtful; see the notes after them.", "substrate": {"formula": "SrV2O6", "space_group": "Pnma", "lattice_lengths_A": [9.663, 3.646, 12.536], "face": "(001)", "cells_in_the_ending": 1, "outer_planes_before_relaxing": "O, VO₂ at 0.7 Å, SrVO at 1.2 Å, O at 2.4 Å", "on_the_relaxed_bare_face": "each element's outermost atom lies at a depth of 0.0 Å for O, 0.7 Å for V and 1.2 Å for Sr", "hse06_gap_eV": 4.21, "r2scan_rvv10_gap_without_spin_orbit_coupling_eV": 2.97, "spin_orbit_coupling_included": true, "bare_ionisation_energy_eV": 8.21, "bare_electron_affinity_eV": 4.01}, "film": {"formula": "Sr2SnS4", "space_group": "Ama2", "lattice_lengths_A": [9.994, 10.327, 7.275], "face": "(010)", "cells_in_the_ending": 1, "outer_planes_before_relaxing": "Sr, S₂ at 0.7 Å, Sr at 2.0 Å, SnS₂ at 2.3 Å (the cut goes through a plane of Sr₂, and leaves it partly filled, with Sr)", "on_the_relaxed_bare_face": "each element's outermost atom lies at a depth of 0.0 Å for Sr, 0.1 Å for S and 1.8 Å for Sn", "note": "The lattice lengths are the unstrained crystal's, and the bare levels the strained film's.", "hse06_gap_eV": 3.59, "r2scan_rvv10_gap_without_spin_orbit_coupling_eV": 3.03, "spin_orbit_coupling_included": true, "bare_ionisation_energy_eV": 5.3, "bare_electron_affinity_eV": 1.71}, "fit": "1 cell of Sr₂SnS₄(010) on 2 of SrV₂O₆(001), with [001] along [010], in 70.5 Å² and 164 atoms; the film is strained by +0.2% and −3.3% in the plane and +1.8% along its normal", "values": {"valence_offset_eV": 2.62, "conduction_offset_eV": 2.0, "work_of_separation_J_per_m2": 0.58, "shortest_distance_across_A": 2.52, "interface_dipole_eV": -0.29, "alignment": "staggered (type II), with the lower conduction edge in SrV₂O₆ and the higher valence edge in Sr₂SnS₄"}, "standard_errors": {}, "definitions": {"valence_offset_eV": "The film's valence edge less the substrate's.", "conduction_offset_eV": "The film's conduction edge less the substrate's.", "work_of_separation_J_per_m2": "The energy to part the interface into two relaxed slabs, with the film still strained.", "shortest_distance_across_A": "The shortest distance between an atom of the substrate and one of the film.", "interface_dipole_eV": "How far joining raises the film's levels against the substrate's, from where a common vacuum level puts them."}, "search": ["the learned potential PET-MAD, with D3's dispersion, relaxed 32 placings, and has a work of separation of 0.66 J/m² for this one", "SrV₂O₆ ends, before relaxing and in one cell of its face, in O, VO₂ at 0.7 Å, SrVO at 1.2 Å, O at 2.4 Å", "Sr₂SnS₄ ends, before relaxing and in one cell of its face, in Sr, S₂ at 0.7 Å, Sr at 2.0 Å, SnS₂ at 2.3 Å (the cut goes through a plane of Sr₂, and leaves it partly filled, with Sr)"], "other_endings": [], "bonding": "shortest distance across 2.52 Å (Sr–O, the film's atom first); contacts within 1.17 times their covalent radii and 0.7 Å of both atoms' shortest: Sr–O 4.3 per nm² at 2.52–2.74 Å, S–Sr 1.4 per nm² at 3.15 Å", "structure": {"cell_A": [[7.292, 0.0, 0.0], [0.0, 9.663, 0.0], [0.0, 0.0, 53.76]], "symbols": "O O V O O Sr V O O O O V Sr O O V O O O O V O O Sr V O O O O V Sr O O V O O O O V O O Sr V O O O O V Sr O O V O O O O V O O Sr V O O O O V Sr O O V O O O O V O O Sr V O O O O V Sr O O V O O O O V O O Sr V O O O O V Sr O O V O O Sr S S Sr Sn S S S S Sn Sr S S Sr Sr S S Sr Sn S S S S Sn Sr S S Sr Sr S S Sr Sn S S S S Sn Sr S S Sr Sr S S Sr Sn S S S S Sn Sr S S Sr", "substrate_atoms": 108, "positions_from_the_learned_potential_A": [[0.91, 5.76, 6.98], [2.73, 7.85, 7.38], [0.91, 7.25, 7.69], [0.91, 9.38, 7.71], [2.74, 1.72, 7.74], [0.91, 3.5, 8.17], [2.74, 0.06, 8.13], [0.91, 6.96, 9.28], [2.74, 4.53, 9.63], [2.74, 9.49, 9.76], [0.91, 2.12, 10.18], [2.73, 4.86, 11.25], [0.91, 8.42, 11.28], [2.74, 6.51, 11.48], [0.91, 4.52, 11.71], [0.91, 2.48, 11.75], [2.74, 2.96, 12.03], [0.91, 1.0, 12.55], [2.73, 8.67, 13.11], [0.91, 6.71, 13.66], [2.73, 7.19, 13.95], [2.73, 5.14, 13.95], [0.91, 3.15, 14.16], [2.73, 1.27, 14.35], [0.91, 4.8, 14.42], [2.73, 7.56, 15.52], [0.91, 0.26, 15.9], [0.91, 5.1, 16.04], [2.73, 2.73, 16.41], [0.91, 9.63, 17.52], [2.73, 6.1, 17.58], [0.91, 7.98, 17.77], [2.73, 0.31, 17.99], [2.73, 2.36, 17.99], [0.91, 1.88, 18.28], [2.73, 3.83, 18.82], [0.91, 5.83, 19.38], [2.73, 7.79, 19.94], [0.91, 7.3, 20.21], [0.91, 9.34, 20.28], [2.73, 1.66, 20.48], [0.91, 3.57, 20.61], [2.73, 0.02, 20.73], [0.91, 6.91, 21.77], [2.77, 4.59, 22.12], [2.75, 9.35, 22.36], [0.91, 2.1, 22.67], [2.73, 4.86, 23.74], [0.92, 8.31, 23.76], [2.72, 6.51, 24.06], [0.91, 4.5, 24.1], [0.87, 2.44, 24.24], [2.74, 2.97, 24.58], [0.94, 0.93, 25.02], [4.56, 5.76, 6.98], [6.38, 7.85, 7.38], [4.56, 7.25, 7.69], [4.56, 9.38, 7.71], [6.38, 1.72, 7.74], [4.56, 3.5, 8.17], [6.39, 0.06, 8.13], [4.56, 6.96, 9.28], [6.38, 4.53, 9.63], [6.38, 9.49, 9.76], [4.56, 2.12, 10.18], [6.38, 4.86, 11.25], [4.56, 8.42, 11.28], [6.38, 6.51, 11.48], [4.56, 4.52, 11.71], [4.56, 2.48, 11.75], [6.38, 2.96, 12.03], [4.56, 1.0, 12.55], [6.38, 8.67, 13.11], [4.56, 6.71, 13.66], [6.38, 7.19, 13.95], [6.38, 5.14, 13.95], [4.56, 3.15, 14.16], [6.38, 1.27, 14.35], [4.56, 4.8, 14.42], [6.38, 7.56, 15.52], [4.56, 0.26, 15.9], [4.56, 5.1, 16.04], [6.38, 2.73, 16.41], [4.56, 9.63, 17.52], [6.38, 6.1, 17.58], [4.56, 7.98, 17.77], [6.38, 0.31, 17.99], [6.38, 2.36, 17.99], [4.56, 1.88, 18.28], [6.38, 3.83, 18.82], [4.56, 5.83, 19.38], [6.38, 7.79, 19.93], [4.56, 7.3, 20.21], [4.56, 9.35, 20.27], [6.39, 1.66, 20.49], [4.56, 3.57, 20.58], [6.37, 0.02, 20.74], [4.56, 6.94, 21.78], [6.35, 4.68, 22.13], [6.37, 9.35, 22.37], [4.56, 2.09, 22.6], [6.39, 4.89, 23.76], [4.54, 8.29, 23.84], [6.39, 6.53, 24.19], [4.55, 4.5, 24.19], [4.58, 2.46, 24.16], [6.37, 3.0, 24.49], [4.55, 1.01, 25.0], [2.71, 6.15, 46.78], [1.06, 8.49, 46.61], [3.64, 3.46, 46.67], [6.18, 3.48, 45.17], [6.61, 8.45, 45.01], [4.97, 6.64, 45.01], [5.16, 0.68, 44.94], [1.15, 5.36, 44.55], [1.12, 1.66, 44.2], [2.6, 3.45, 44.49], [2.81, 8.86, 44.05], [0.28, 8.3, 42.78], [4.3, 3.56, 42.77], [5.97, 6.02, 42.08], [6.21, 1.14, 42.04], [4.33, 8.48, 41.45], [0.18, 3.65, 41.33], [2.75, 3.65, 40.09], [2.68, 8.48, 39.73], [1.27, 6.56, 39.7], [1.27, 0.73, 39.7], [4.91, 5.56, 39.21], [4.91, 1.73, 39.22], [6.33, 3.65, 39.19], [6.39, 8.48, 38.82], [3.82, 8.48, 37.58], [0.69, 3.65, 37.46], [2.42, 6.06, 36.83], [2.41, 1.23, 36.83], [0.69, 8.48, 36.2], [3.82, 3.65, 36.08], [6.39, 3.65, 34.84], [6.33, 8.48, 34.47], [4.91, 6.56, 34.45], [4.91, 0.73, 34.44], [1.27, 5.56, 33.96], [1.27, 1.73, 33.96], [2.68, 3.65, 33.93], [2.75, 8.48, 33.57], [0.18, 8.48, 32.33], [4.33, 3.65, 32.21], [6.17, 5.99, 31.58], [5.98, 1.18, 31.53], [4.27, 8.4, 30.87], [0.26, 3.5, 30.92], [2.78, 3.99, 29.58], [2.53, 8.29, 29.17], [1.06, 6.5, 29.44], [1.12, 0.55, 29.13], [5.12, 5.53, 28.73], [4.94, 1.79, 28.72], [6.55, 3.61, 28.69], [6.14, 8.37, 28.41], [3.55, 8.18, 26.95], [1.03, 3.71, 27.14], [2.73, 1.32, 26.71]], "relaxed_positions_A": [[0.91, 5.76, 6.98], [2.73, 7.85, 7.38], [0.91, 7.25, 7.69], [0.91, 9.38, 7.71], [2.74, 1.72, 7.74], [0.91, 3.5, 8.17], [2.74, 0.06, 8.13], [0.91, 6.96, 9.28], [2.74, 4.53, 9.63], [2.74, 9.49, 9.76], [0.91, 2.12, 10.18], [2.73, 4.86, 11.25], [0.91, 8.42, 11.28], [2.74, 6.51, 11.48], [0.91, 4.52, 11.71], [0.91, 2.48, 11.75], [2.74, 2.96, 12.03], [0.91, 1.0, 12.55], [2.73, 8.67, 13.11], [0.91, 6.71, 13.66], [2.73, 7.19, 13.95], [2.73, 5.14, 13.95], [0.91, 3.15, 14.16], [2.73, 1.27, 14.35], [0.91, 4.8, 14.42], [2.73, 7.56, 15.52], [0.91, 0.26, 15.9], [0.91, 5.1, 16.04], [2.73, 2.73, 16.41], [0.91, 9.63, 17.52], [2.73, 6.1, 17.58], [0.91, 7.98, 17.77], [2.73, 0.31, 17.99], [2.73, 2.36, 17.99], [0.91, 1.88, 18.28], [2.73, 3.83, 18.82], [0.91, 5.83, 19.38], [2.73, 7.78, 19.94], [0.91, 7.3, 20.22], [0.91, 9.34, 20.27], [2.72, 1.66, 20.46], [0.91, 3.59, 20.65], [2.74, 0.02, 20.74], [0.91, 6.92, 21.78], [2.77, 4.61, 22.09], [2.75, 9.37, 22.36], [0.91, 2.12, 22.68], [2.73, 4.87, 23.72], [0.94, 8.29, 23.8], [2.72, 6.52, 24.03], [0.91, 4.53, 24.06], [0.88, 2.44, 24.26], [2.75, 2.98, 24.56], [0.97, 0.92, 24.99], [4.56, 5.76, 6.98], [6.38, 7.85, 7.38], [4.56, 7.25, 7.69], [4.56, 9.38, 7.71], [6.38, 1.72, 7.74], [4.56, 3.5, 8.17], [6.39, 0.06, 8.13], [4.56, 6.96, 9.28], [6.38, 4.53, 9.63], [6.38, 9.49, 9.76], [4.56, 2.12, 10.18], [6.38, 4.86, 11.25], [4.56, 8.42, 11.28], [6.38, 6.51, 11.48], [4.56, 4.52, 11.71], [4.56, 2.48, 11.75], [6.38, 2.96, 12.03], [4.56, 1.0, 12.55], [6.38, 8.67, 13.11], [4.56, 6.71, 13.66], [6.38, 7.19, 13.95], [6.38, 5.14, 13.95], [4.56, 3.15, 14.16], [6.38, 1.27, 14.35], [4.56, 4.8, 14.42], [6.38, 7.56, 15.52], [4.56, 0.26, 15.9], [4.56, 5.1, 16.04], [6.38, 2.73, 16.41], [4.56, 9.63, 17.52], [6.38, 6.1, 17.58], [4.56, 7.98, 17.77], [6.38, 0.31, 17.99], [6.38, 2.36, 17.99], [4.56, 1.88, 18.28], [6.38, 3.83, 18.82], [4.56, 5.83, 19.38], [6.38, 7.79, 19.94], [4.56, 7.3, 20.22], [4.56, 9.35, 20.26], [6.39, 1.66, 20.47], [4.56, 3.58, 20.6], [6.38, 0.02, 20.74], [4.56, 6.95, 21.79], [6.34, 4.69, 22.11], [6.38, 9.36, 22.36], [4.55, 2.1, 22.58], [6.39, 4.9, 23.74], [4.54, 8.28, 23.92], [6.39, 6.55, 24.16], [4.55, 4.52, 24.17], [4.58, 2.47, 24.14], [6.37, 3.01, 24.47], [4.54, 1.01, 24.97], [2.66, 6.13, 46.77], [1.01, 8.47, 46.61], [3.59, 3.43, 46.67], [6.13, 3.45, 45.16], [6.56, 8.42, 45.0], [4.93, 6.61, 45.0], [5.11, 0.66, 44.93], [1.1, 5.34, 44.54], [1.08, 1.63, 44.19], [2.55, 3.43, 44.48], [2.77, 8.84, 44.04], [0.23, 8.27, 42.78], [4.25, 3.54, 42.76], [5.92, 6.0, 42.07], [6.16, 1.12, 42.03], [4.28, 8.45, 41.45], [0.13, 3.62, 41.32], [2.7, 3.62, 40.09], [2.64, 8.45, 39.72], [1.22, 6.54, 39.69], [1.22, 0.71, 39.69], [4.86, 5.54, 39.21], [4.86, 1.7, 39.21], [6.28, 3.62, 39.18], [6.34, 8.45, 38.81], [3.77, 8.45, 37.57], [0.64, 3.62, 37.45], [2.37, 6.04, 36.82], [2.37, 1.21, 36.82], [0.64, 8.45, 36.19], [3.77, 3.62, 36.07], [6.34, 3.62, 34.83], [6.28, 8.45, 34.47], [4.86, 6.54, 34.44], [4.86, 0.71, 34.44], [1.22, 5.54, 33.95], [1.22, 1.7, 33.95], [2.64, 3.62, 33.93], [2.7, 8.45, 33.56], [0.13, 8.45, 32.32], [4.28, 3.62, 32.2], [6.15, 5.95, 31.6], [5.95, 1.18, 31.58], [4.25, 8.37, 30.84], [0.24, 3.47, 30.87], [2.78, 3.95, 29.57], [2.53, 8.26, 29.14], [1.06, 6.46, 29.39], [1.13, 0.52, 29.07], [5.1, 5.49, 28.68], [4.95, 1.75, 28.7], [6.55, 3.58, 28.65], [6.13, 8.33, 28.48], [3.57, 8.18, 26.91], [1.03, 3.67, 27.06], [2.75, 1.32, 26.73]], "largest_force_eV_per_A": 0.032}, "notes_on_the_results": {"warnings": ["Sr₂SnS₄'s bare levels, and so the dipole, are those of its partly filled plane, and may be far from a real surface's. So may the line-up, where the crystals hardly bond."]}, "run_times": ["structure search with the learned potential PET-MAD and D3 (164 atoms): 382 s on 16 vCPUs (AMD EPYC).", "r²SCAN+rVV10 potentials and edges of a bulk crystal in our DFT code, 2 runs (14 to 36 atoms): 10 to 26 s each on 16 vCPUs (AMD EPYC, Intel Xeon).", "HSE06 band edges of a bulk crystal in our DFT code (36 atoms): 17 s on 60 vCPUs (AMD EPYC).", "HSE06 band edges of a bulk crystal in our DFT code (14 atoms): 14 s on 16 vCPUs (AMD EPYC).", "r²SCAN+rVV10 relaxation of a slab in our DFT code, 3 runs (56 to 164 atoms): 40 to 230 s each on 16 vCPUs (AMD EPYC).", "r²SCAN+rVV10 single point of a slab in our DFT code, 3 runs (56 to 164 atoms): 44 to 128 s each on 16 vCPUs (AMD EPYC, Intel Xeon)."]}